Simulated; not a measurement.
{"material": "Imm2 Cu₂GeTe₃(101) on P-3m1 HfSe₂(0001)", "family": "metals on semiconductors and insulators", "design": {"substrate": "HfSe2", "film": "Cu2GeTe3", "fit": 1}, "method": "One abrupt interface between two stoichiometric slabs in vacuum, at 0 K, with the film strained to the substrate. Indices are on the axes of each space group's standard setting. Each crystal was relaxed beforehand in r²SCAN+rVV10 in VASP. The learned potential PET-MAD ranked its faces and endings, and with D3 chose the arrangement, and but for magnetic metals and some other magnets set the film's thinning and inner displacements and each slab's far face, which DFT holds as they are. r²SCAN+rVV10 in our DFT code (PAW, 480 eV, dipole correction) relaxed up to 6 Å on each side of the interface, and the same atoms of each slab alone, for up to three pairs of endings. The values are those of the pair with the highest work of separation less the cost of its two cuts, which is the potential's less what the bare slabs gain in DFT. Band edges are those of the unstrained bulk crystals in HSE06, plus any spin–orbit shift from r²SCAN in VASP, lined up by the atoms' potentials in each slab's middle, and followed to the interface along any field there.", "check_against_measurements": {"summary": "The barriers were compared with published measurements on 249 pairs, whatever face was measured and with a pair's two barriers related by its measured gap, and were 0.45 eV off for electrons and 0.53 for holes (root mean square), with the largest misses on wide gaps. Their differences between two substrates under one metal beat predicting none, though for electrons only narrowly without the gaps of over 5 eV, but those between two metals on one substrate didn't: they were 0.44 eV off against 0.38, though 70% of those measured at 0.2 eV or more had the right sign. The works were compared with those of 62 pairs, mostly from liquid drops on ceramics or glass and then raised by 28% (the median by which the solid metals' calculated surface energies exceed their liquids' measured surface tensions), and were 0.76 J/m² too high on average, most of all on nitrides, SiC and diamond, and their differences were worse than predicting none (1.04 against 0.54 J/m²). The dipole is unchecked. Where two metals' barriers were calculated to differ by 0.65 eV or more, the measured difference was typically a third of that, so a ranking of metals is the calculation's, and may not hold in real contacts. The 25 electron barriers that were calculated at 0.6 eV or less, with 1.5 eV or more for holes, were 0.5 eV too low on average. About a fifth of the library was added after this comparison: most of its magnets, ordered alloys and semimetals, every crystal of over 24 atoms, and those with Pr, Nd or a noble gas. Eleven electron barriers with those metals, seven of them Cr's, were then 0.77 eV off, or 0.43 without Cr on BN, which was 2.2 eV too low. Three more were stopped unfinished.", "properties": {"electron barrier": {"bar": "missed, with an error in a change of substrate of 0.63 eV, against a bar of 0.40 and 1.31 for predicting no change", "least_change_taken_as_resolved": "0.65 eV"}, "hole barrier": {"bar": "missed, with an error in a change of substrate of 0.80 eV, against a bar of 0.40 and 1.71 for predicting no change", "least_change_taken_as_resolved": "0.8 eV"}}, "failed": {"a barrier's change between two metals on one substrate": "an error of 0.44 eV, against a bar of 0.40 and 0.38 for predicting no change", "work of separation": "an error in a change of 1.04 J/m², against a bar of 0.45 and 0.54 for predicting no change"}}, "known_limit": "Against measurements of liquid metals on crystals with a gap, this method's works of separation did worse than predicting no change. They are those of ideal, clean faces, and can be many times the measured ones, above all on diamond, SiC and nitrides.", "warnings": ["Nothing tests how far the two crystals would react in time, or whether this interface could be grown. Other faces, endings or oxygen contents can give very different values."], "caution": "Some of these results are doubtful; see the notes after them.", "substrate": {"formula": "HfSe2", "space_group": "P-3m1", "lattice_lengths_A": [3.755, 3.755, 6.19], "face": "(0001)", "cells_in_the_ending": 1, "outer_planes_before_relaxing": "Se, Hf at 1.6 Å", "on_the_relaxed_bare_face": "each element's outermost atom lies at a depth of 0.0 Å for Se and 1.6 Å for Hf", "hse06_gap_eV": 1.0, "r2scan_rvv10_gap_without_spin_orbit_coupling_eV": 0.78, "spin_orbit_coupling_included": true, "bare_ionisation_energy_eV": 5.87, "bare_electron_affinity_eV": 4.87}, "film": {"formula": "Cu2GeTe3", "space_group": "Imm2", "lattice_lengths_A": [4.28, 12.592, 5.886], "face": "(101)", "cells_in_the_ending": 1, "outer_planes_before_relaxing": "Cu₂Ge, Te₃ at 0.9 Å", "on_the_relaxed_bare_face": "each element's outermost atom lies at a depth of 0.0 Å for Ge, 1.1 Å for Cu and 1.2 Å for Te", "note": "The lattice lengths are the unstrained crystal's, and the bare levels the strained film's.", "bare_work_function_eV": 4.72}, "fit": "1 cell of Cu₂GeTe₃(101) on 4 of HfSe₂(0001), with [1-1-1] along [11-20], in 48.8 Å² and 72 atoms; the film is strained by +3.3% and +3.2% in the plane and −2.1% along its normal", "values": {"electron_barrier_eV": 0.22, "hole_barrier_eV": 0.78, "work_of_separation_J_per_m2": 0.35, "shortest_distance_across_A": 2.57, "interface_dipole_eV": -0.36}, "standard_errors": {"electron_barrier_eV": 0.2, "hole_barrier_eV": 0.2, "interface_dipole_eV": 0.2}, "definitions": {"electron_barrier_eV": "The substrate's conduction edge less the Fermi level.", "hole_barrier_eV": "The Fermi level less the substrate's valence edge.", "work_of_separation_J_per_m2": "The energy to part the interface into two relaxed slabs, with the film still strained.", "shortest_distance_across_A": "The shortest distance between an atom of the substrate and one of the film.", "interface_dipole_eV": "How far joining raises the film's levels against the substrate's, from where a common vacuum level puts them.", "standard_errors": "Rough allowances for tied endings, a field in a slab, charge in r²SCAN's bands or a semimetal's gap on the k-mesh. They aren't statistical, and leave out the method's own error."}, "search": ["the learned potential PET-MAD, with D3's dispersion, relaxed 32 placings, and has a work of separation of 0.41 J/m² for this one", "HfSe₂ ends, before relaxing and in one cell of its face, in Se, Hf at 1.6 Å", "Cu₂GeTe₃ ends, before relaxing and in one cell of its face, in Cu₂Ge, Te₃ at 0.9 Å"], "other_endings": [], "bonding": "shortest distance across 2.57 Å (Cu–Se, the film's atom first); contacts within 1.17 times their covalent radii and 0.7 Å of both atoms' shortest: Cu–Se 2.0 per nm² at 2.57 Å", "structure": {"cell_A": [[7.51, 0.0, 0.0], [-3.755, 6.503, 0.0], [0.0, 0.0, 50.4]], "symbols": "Se Hf Se Se Hf Se Se Hf Se Se Hf Se Se Hf Se Se Hf Se Se Hf Se Se Hf Se Se Hf Se Se Hf Se Se Hf Se Se Hf Se Se Hf Se Se Hf Se Se Hf Se Se Hf Se Te Te Te Ge Cu Cu Te Te Te Ge Cu Cu Te Te Te Ge Cu Cu Te Te Te Ge Cu Cu", "substrate_atoms": 48, "positions_from_the_learned_potential_A": [[1.87, 1.08, 7.54], [3.75, 6.5, 9.09], [-0.0, 2.17, 10.64], [1.88, 1.08, 13.75], [0.0, 0.0, 15.31], [-0.0, 2.17, 16.86], [1.88, 1.08, 19.94], [0.0, 0.0, 21.5], [-0.0, 2.17, 23.05], [1.88, 1.08, 26.13], [-0.0, 0.01, 27.68], [-0.0, 2.18, 29.23], [-0.0, 4.33, 7.54], [5.63, 3.25, 9.09], [-1.88, 5.42, 10.64], [-0.0, 4.34, 13.75], [-1.88, 3.25, 15.31], [-1.88, 5.42, 16.86], [-0.0, 4.34, 19.94], [-1.88, 3.25, 21.5], [-1.88, 5.42, 23.05], [0.01, 4.34, 26.13], [5.63, 3.25, 27.65], [-1.9, 5.42, 29.23], [5.63, 1.08, 7.54], [-0.0, 6.5, 9.09], [3.75, 2.17, 10.64], [5.63, 1.08, 13.75], [3.75, 0.0, 15.31], [3.75, 2.17, 16.86], [5.63, 1.08, 19.94], [3.75, 0.0, 21.5], [3.75, 2.17, 23.05], [5.62, 1.07, 26.13], [-0.01, 6.49, 27.68], [3.76, 2.16, 29.23], [3.75, 4.33, 7.54], [1.87, 3.25, 9.09], [1.88, 5.42, 10.64], [3.75, 4.34, 13.75], [1.88, 3.25, 15.31], [1.88, 5.42, 16.86], [3.75, 4.34, 19.94], [1.88, 3.25, 21.5], [1.88, 5.42, 23.05], [3.74, 4.34, 26.13], [1.88, 3.24, 27.68], [1.88, 5.41, 29.31], [6.82, 1.01, 42.85], [-0.63, 5.31, 42.86], [3.11, 3.18, 42.83], [1.84, 0.99, 42.11], [5.61, 3.18, 42.06], [1.85, 5.34, 42.06], [1.8, 5.38, 39.49], [5.69, 3.14, 39.5], [1.91, 1.09, 39.38], [4.34, 5.3, 38.71], [4.42, 1.07, 38.66], [0.63, 3.24, 38.64], [0.57, 3.24, 36.1], [4.43, 1.04, 36.11], [-3.08, 5.48, 36.03], [3.1, 3.2, 35.3], [-0.58, 5.43, 35.28], [-0.63, 1.11, 35.27], [6.9, 0.93, 32.74], [-0.5, 5.34, 32.74], [3.2, 3.26, 32.65], [1.91, 0.94, 31.67], [-1.76, 3.16, 32.46], [1.91, 5.37, 31.86]], "relaxed_positions_A": [[1.87, 1.08, 7.54], [3.75, 6.5, 9.09], [-0.0, 2.17, 10.64], [1.88, 1.08, 13.75], [0.0, 0.0, 15.31], [0.0, 2.17, 16.86], [1.88, 1.08, 19.94], [0.0, 0.0, 21.5], [0.0, 2.17, 23.05], [1.88, 1.08, 26.12], [-0.0, 0.01, 27.67], [0.0, 2.18, 29.23], [-0.0, 4.33, 7.54], [5.63, 3.25, 9.09], [-1.88, 5.42, 10.64], [0.0, 4.34, 13.75], [-1.88, 3.25, 15.31], [-1.88, 5.42, 16.86], [0.0, 4.34, 19.94], [-1.88, 3.25, 21.5], [-1.88, 5.42, 23.05], [0.01, 4.34, 26.13], [5.63, 3.25, 27.66], [-1.89, 5.42, 29.23], [5.63, 1.08, 7.54], [-0.0, 6.5, 9.09], [3.75, 2.17, 10.64], [5.63, 1.08, 13.75], [3.75, 0.0, 15.31], [3.75, 2.17, 16.86], [5.63, 1.08, 19.94], [3.75, 0.0, 21.5], [3.75, 2.17, 23.05], [5.63, 1.07, 26.13], [-0.01, 6.5, 27.68], [3.76, 2.16, 29.23], [3.75, 4.33, 7.54], [1.87, 3.25, 9.09], [1.88, 5.42, 10.64], [3.75, 4.34, 13.75], [1.88, 3.25, 15.31], [1.88, 5.42, 16.86], [3.75, 4.34, 19.94], [1.88, 3.25, 21.5], [1.88, 5.42, 23.05], [3.75, 4.34, 26.12], [1.88, 3.25, 27.67], [1.88, 5.42, 29.3], [6.84, 1.02, 42.86], [-0.61, 5.33, 42.87], [3.12, 3.2, 42.83], [1.85, 1.0, 42.11], [5.62, 3.19, 42.07], [1.87, 5.35, 42.06], [1.81, 5.39, 39.49], [5.7, 3.16, 39.5], [1.92, 1.1, 39.39], [4.35, 5.31, 38.71], [4.43, 1.08, 38.66], [0.64, 3.25, 38.65], [0.55, 3.25, 36.11], [4.45, 1.02, 36.12], [-3.07, 5.48, 36.03], [3.09, 3.19, 35.33], [-0.57, 5.44, 35.28], [-0.61, 1.09, 35.28], [6.9, 0.94, 32.74], [-0.52, 5.34, 32.74], [3.18, 3.24, 32.69], [1.89, 0.94, 31.66], [-1.79, 3.16, 32.48], [1.9, 5.37, 31.88]], "largest_force_eV_per_A": 0.02}, "notes_on_the_results": {"warnings": ["The Fermi level has reached r²SCAN's own conduction band, whose carriers hold it back, so the barriers are less sure. The edges are read just behind the relaxed atoms."]}, "run_times": ["structure search with the learned potential PET-MAD and D3 (72 atoms): 118 s on 16 vCPUs (AMD EPYC).", "r²SCAN+rVV10 potentials and edges of a bulk crystal in our DFT code (3 atoms): 3 s on 16 vCPUs (AMD EPYC).", "HSE06 band edges of a bulk crystal in our DFT code (3 atoms): 6 s on 16 vCPUs (AMD EPYC).", "r²SCAN+rVV10 relaxation of a slab in our DFT code, 3 runs (24 to 72 atoms): 50 to 384 s each on 16 vCPUs (AMD EPYC).", "r²SCAN+rVV10 single point of a slab in our DFT code, 3 runs (24 to 72 atoms): 37 to 300 s each on 16 vCPUs (AMD EPYC)."]}